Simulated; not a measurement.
{"subject": "Diffusion of H along the Σ5 (001) twist boundary of Mo (bcc)", "series": ["Solutes and the host's own atoms diffusing along the Σ5 (001) twist boundary of Mo (bcc), in which the moving element changes", "Diffusion of H along grain boundaries of Mo (bcc), in which the boundary changes", "Diffusion of H along the Σ5 (001) twist boundary of metals, in which the host changes"], "method": "Plane-wave PAW r²SCAN, at a cutoff of 510 eV, with no spin–orbit coupling, zero-point energy, tunnelling or entropy. The periodic cell has 164 sites and one defect, 10.0 Å from its images. Its size is fixed, as are the atoms at its second boundary, 13.1 Å away. The perfect crystal's cell has 128 sites, and meshes that are about as dense. A learned potential proposed the defect's forms and the hops between them, some of several atoms at once, within about 4.5 Å of the boundary. An optimiser of ours then relaxed on r²SCAN's forces the forms that might be lowest, and the forms and saddles of the lowest routes, aiming at 0.03 eV/Å, on 4 k-points and with a Gaussian smearing of 0.25 eV. Those runs had no spin. Hops in which atoms pass from site to site in a ring round the cell were left out. Each relaxed hop was traced from end to end, in steps that move no atom by more than about 0.7 Å, so a short one may have no points but its ends and its top. No frequencies were calculated. Each energy is a single point on 22 k-points, with a search for lower electronic states, extrapolated from a smearing of 0.15 eV. There the program solves a few k-points and interpolates to the rest, and the search's trials take a coarser mesh. The other methods are such single points on r²SCAN's deciding structures, on 22 k-points, scaled to their own volume of Mo: PBEsol (480 eV, lengths × 0.9932) and RPBE (480 eV, lengths × 1.008). Lengths, charges and moments are r²SCAN's. A route is a chain of hops that carries H on without end, at least partly along the named direction, and its migration barrier is its highest point over that defect's lowest form. Each activation energy counts from the lowest state in its own cell, so where the boundary binds the mover it can have a higher one than the crystal and still carry more. An activation energy adds the cost of forming that defect from the lowest state of H in the same cell, with the host's atoms taken from or given to the perfect crystal. H was made to travel only as an interstitial.", "known_errors": "In random cases without a gap, a second search, twice as hard and on another potential, changed the easiest direction's value by 0.03 eV on average (2% of the mean value), and by over 0.1 eV in 4 of 32, and the other direction's by 0.02 eV on average (1% of the mean value), and by over 0.1 eV in 3 of 32. In tests, mostly of metals' grain boundaries, a new search in a cell of about twice the area changed the easiest direction's value by 0.15 eV on average (8% of the mean value), and by over 0.1 eV in 7 of 12, and the other direction's by 0.13 eV on average (6% of the mean value), and by over 0.1 eV in 3 of 11. One ordered boundary or interface at 0 K isn't a real one, which is more disordered and has many routes.", "lab_check": "This sort missed its lab check, of activation energies in metals. Differences between guests in one metal were off by 0.41 eV, or 148% of their measured size. Differences between metals' self-diffusion were off by 0.50 eV, or 54% of their measured size. Most guests' measurements are of the triple product, which includes segregation, and were compared with the route's top over the guest in the perfect crystal. The median of three of our higher-energy boundaries stood for a polycrystal. Each was taken in its easiest direction, though a real polycrystal needs the harder ones too.", "clean_boundary": {"method": "r²SCAN", "crystal": "bcc", "sigma": 5, "disorientation_deg": 36.87, "energy_J_m2": 2.285, "excess_volume_A": 0.18, "work_of_separation_J_m2": 4.71, "roomiest_hole_radius_A": 2.09, "roomiest_hole_radius_in_the_bulk_A": 1.76, "repeat_in_coincidence_cells": 1, "found_by": "A search of 1,030 trials on interatomic potentials, ranked by the learned PET-MAD, varied the grains' slide, the boundary's number of atoms and its repeat, at the crystal's composition. r²SCAN relaxed the lowest candidates, and this is the lowest of those that ended soundly, or the simplest that ties with it. Another form lies within 3% of its energy."}, "in_the_perfect_crystal": [{"defect": "H on a site", "searched": {"PET-MAD": {"starts": 5, "forms": 1}, "r²SCAN": {"forms": 1}}, "forms": [{"form": "A", "H": {"neighbours_A": {"Mo": [1.88, 2.21, 2.23, 2.26, 2.28]}, "next_atom_beyond_those_A": 3.34, "Voronoi_volume_A3": 13.6, "from_the_nearest_Mo_site_A": 1.26, "Bader_charge_e": -0.41}, "over_the_lowest_form_eV": {"r²SCAN": 0.0}}], "lowest_form_over_the_lowest_state_of_H_here_eV": {"r²SCAN": 2.03, "PBEsol": 1.92, "RPBE": 1.8}}, {"defect": "H as an interstitial", "searched": {"PET-MAD": {"starts": 18, "forms": 1, "paths": 12}, "r²SCAN": {"forms": 1, "paths": 2, "further_tops_looked_at": 1}}, "forms": [{"form": "A", "H": {"neighbours_A": {"Mo": [1.83, 1.83, 1.83, 1.83]}, "next_atom_beyond_those_A": 2.85, "Voronoi_volume_A3": 8.8, "Bader_charge_e": -0.56}, "over_the_lowest_form_eV": {"r²SCAN": 0.0}}], "lowest_form_over_the_lowest_state_of_H_here_eV": {"r²SCAN": 0.0, "PBEsol": 0.0, "RPBE": 0.0}, "main_hops": [{"hop": 1, "between_forms": ["A", "A"], "atoms_that_move_A": [["H", 1.11]], "H_at_the_top": {"neighbours_A": {"Mo": [1.77, 1.77, 1.82]}, "next_atom_beyond_those_A": 2.28, "Voronoi_volume_A3": 8.8, "Bader_charge_e": -0.54}, "top_over_its_two_ends_eV": {"r²SCAN": [0.17, 0.17]}, "top_over_the_lowest_form_eV": {"r²SCAN": 0.17}}], "lowest_route_in_any_direction": {"hops_in_a_repeat": 3, "repeat_A": 2.74, "highest_hop": 1, "migration_barrier_eV": {"r²SCAN": 0.17, "PBEsol": 0.16, "RPBE": 0.16}}}], "at_the_boundary": [{"defect": "H on a site", "searched": {"PET-OMAD": {"starts": 30, "forms": 17}, "r²SCAN": {"forms": 5}}, "forms": [{"form": "A", "H": {"height_A": 0.13, "neighbours_A": {"Mo": [1.96, 1.96, 2.05]}, "next_atom_beyond_those_A": 2.45, "Voronoi_volume_A3": 10.9, "from_the_nearest_Mo_site_A": 1.09, "Bader_charge_e": -0.4}, "host_atoms_well_off_their_sites": 1, "over_the_lowest_form_eV": {"r²SCAN": 0.0}}, {"form": "B", "H": {"height_A": 0.29, "neighbours_A": {"Mo": [1.99, 2.03, 2.09, 2.15]}, "next_atom_beyond_those_A": 2.61, "Voronoi_volume_A3": 12.8, "from_the_nearest_Mo_site_A": 1.48, "Bader_charge_e": -0.5}, "over_the_lowest_form_eV": {"r²SCAN": 0.04}}, {"form": "C", "H": {"height_A": 0.2, "neighbours_A": {"Mo": [2.02, 2.04, 2.1, 2.17, 2.36]}, "next_atom_beyond_those_A": 3.24, "Voronoi_volume_A3": 12.7, "from_the_nearest_Mo_site_A": 1.33, "Bader_charge_e": -0.46}, "over_the_lowest_form_eV": {"r²SCAN": 0.12}}, {"form": "D", "H": {"height_A": 0.2, "neighbours_A": {"Mo": [2.02, 2.04, 2.09, 2.17, 2.37]}, "next_atom_beyond_those_A": 3.24, "Voronoi_volume_A3": 12.7, "from_the_nearest_Mo_site_A": 1.33, "Bader_charge_e": -0.46}, "over_the_lowest_form_eV": {"r²SCAN": 0.13}}], "lowest_form_over_the_lowest_state_of_H_here_eV": {"r²SCAN": 1.39, "PBEsol": 1.51, "RPBE": 1.39}}, {"defect": "H as an interstitial", "searched": {"PET-OMAD": {"starts": 159, "forms": 63, "paths": 224}, "r²SCAN": {"forms": 11, "paths": 9, "further_tops_looked_at": 1}}, "forms": [{"form": "A", "H": {"height_A": 0.19, "neighbours_A": {"Mo": [2.05, 2.07, 2.11, 2.14, 2.15, 2.43, 2.57]}, "next_atom_beyond_those_A": 3.56, "Voronoi_volume_A3": 9.8, "Bader_charge_e": -0.46}, "over_the_lowest_form_eV": {"r²SCAN": 0.0}}, {"form": "B", "H": {"height_A": 1.33, "neighbours_A": {"Mo": [2.04, 2.06, 2.08, 2.13, 2.15]}, "next_atom_beyond_those_A": 2.45, "Voronoi_volume_A3": 9.9, "Bader_charge_e": -0.46}, "over_the_lowest_form_eV": {"r²SCAN": 0.09}}, {"form": "C", "H": {"height_A": 0.83, "neighbours_A": {"Mo": [1.9, 1.91, 1.91, 1.96]}, "next_atom_beyond_those_A": 2.85, "Voronoi_volume_A3": 10.7, "Bader_charge_e": -0.52}, "over_the_lowest_form_eV": {"r²SCAN": 0.17}}, {"form": "D", "H": {"height_A": 0.83, "neighbours_A": {"Mo": [1.9, 1.91, 1.91, 1.96]}, "next_atom_beyond_those_A": 2.85, "Voronoi_volume_A3": 10.6, "Bader_charge_e": -0.52}, "over_the_lowest_form_eV": {"r²SCAN": 0.18}}, {"form": "E", "H": {"height_A": 0.05, "neighbours_A": {"Mo": [1.91, 1.93, 1.93, 1.97]}, "next_atom_beyond_those_A": 2.71, "Voronoi_volume_A3": 10.0, "Bader_charge_e": -0.53}, "over_the_lowest_form_eV": {"r²SCAN": 0.26}}, {"form": "F", "H": {"height_A": 0.05, "neighbours_A": {"Mo": [1.91, 1.92, 1.93, 1.97]}, "next_atom_beyond_those_A": 2.71, "Voronoi_volume_A3": 10.0, "Bader_charge_e": -0.53}, "over_the_lowest_form_eV": {"r²SCAN": 0.27}}, {"form": "G", "H": {"height_A": 0.06, "neighbours_A": {"Mo": [1.91, 1.92, 1.94, 1.95]}, "next_atom_beyond_those_A": 2.62, "Voronoi_volume_A3": 10.2, "Bader_charge_e": -0.51}, "over_the_lowest_form_eV": {"r²SCAN": 0.28}}], "lowest_form_over_the_lowest_state_of_H_here_eV": {"r²SCAN": 0.0, "PBEsol": 0.0, "RPBE": 0.0}, "main_hops": [{"hop": 1, "between_forms": ["F", "G"], "atoms_that_move_A": [["H", 1.35]], "H_at_the_top": {"height_A": 0.05, "neighbours_A": {"Mo": [1.91, 1.91, 1.91, 2.26, 2.29]}, "next_atom_beyond_those_A": 2.82, "Voronoi_volume_A3": 10.1, "Bader_charge_e": -0.51}, "top_over_its_two_ends_eV": {"r²SCAN": [0.07, 0.06]}, "top_over_the_lowest_form_eV": {"r²SCAN": 0.34}}, {"hop": 2, "between_forms": ["E", "C"], "atoms_that_move_A": [["H", 1.79]], "H_at_the_top": {"height_A": 0.38, "neighbours_A": {"Mo": [1.87, 1.87, 1.88]}, "next_atom_beyond_those_A": 2.33, "Voronoi_volume_A3": 10.6, "Bader_charge_e": -0.52}, "top_over_its_two_ends_eV": {"r²SCAN": [0.1, 0.19]}, "top_over_the_lowest_form_eV": {"r²SCAN": 0.36}}, {"hop": 3, "between_forms": ["C", "E"], "atoms_that_move_A": [["H", 1.19]], "H_at_the_top": {"height_A": 0.39, "neighbours_A": {"Mo": [1.87, 1.87, 1.88]}, "next_atom_beyond_those_A": 2.33, "Voronoi_volume_A3": 10.6, "Bader_charge_e": -0.52}, "top_over_its_two_ends_eV": {"r²SCAN": [0.19, 0.1]}, "top_over_the_lowest_form_eV": {"r²SCAN": 0.36}}, {"hop": 4, "between_forms": ["F", "D"], "atoms_that_move_A": [["H", 1.79]], "H_at_the_top": {"height_A": 0.38, "neighbours_A": {"Mo": [1.87, 1.87, 1.88]}, "next_atom_beyond_those_A": 2.32, "Voronoi_volume_A3": 10.6, "Bader_charge_e": -0.52}, "top_over_its_two_ends_eV": {"r²SCAN": [0.1, 0.19]}, "top_over_the_lowest_form_eV": {"r²SCAN": 0.37}}], "lowest_route_along_[310]": {"hops_in_a_repeat": 14, "repeat_A": {"[310]": 4.98, "[-130]": 4.98}, "highest_hop": 4, "migration_barrier_eV": {"r²SCAN": 0.37, "PBEsol": 0.42, "RPBE": 0.35}}, "lowest_route_along_[-130]": {"hops_in_a_repeat": 14, "repeat_A": {"[310]": 4.98, "[-130]": 4.98}, "highest_hop": 4, "migration_barrier_eV": {"r²SCAN": 0.37, "PBEsol": 0.42, "RPBE": 0.35}}}], "result": {"in the perfect crystal": {"carried_in_r²SCAN_by": "H as an interstitial", "activation_energy_eV": {"r²SCAN": 0.17, "PBEsol": 0.16, "RPBE": 0.16}}, "along [310]": {"carried_in_r²SCAN_by": "H as an interstitial", "activation_energy_eV": {"r²SCAN": 0.37, "PBEsol": 0.42, "RPBE": 0.35}}, "along [-130]": {"carried_in_r²SCAN_by": "H as an interstitial", "activation_energy_eV": {"r²SCAN": 0.37, "PBEsol": 0.42, "RPBE": 0.35}}, "segregation_energy_eV_negative_if_bound": {"r²SCAN": -0.91, "PBEsol": -0.96, "RPBE": -0.86}, "easiest_top_over_the_lowest_state_in_the_perfect_crystal_eV": {"r²SCAN": -0.54, "PBEsol": -0.55, "RPBE": -0.51}, "easiest_direction_less_the_perfect_crystal_eV": {"r²SCAN": 0.2, "PBEsol": 0.25, "RPBE": 0.19}, "agreement": "The methods agree on the sign. In r²SCAN, PBEsol and RPBE the activation energy is higher along the boundary. They span 0.06 eV, or 24% of the largest.", "with_the_segregation_energy_counted": {"about": "That difference plus the segregation energy is the change in the activation energy of the flux of H, while it's dilute and in equilibrium with the perfect crystal. A strongly bound one soon fills its sites, and then gains less.", "easiest_direction_less_the_perfect_crystal_eV": {"r²SCAN": -0.71, "PBEsol": -0.71, "RPBE": -0.67}, "agreement": "The methods agree on the sign. In r²SCAN, PBEsol and RPBE that flux has a lower activation energy along the boundary. They span 0.04 eV, or 6% of the largest."}, "log10_rates": {"about": "The common logarithm of (kT/h) exp(−E/kT), per second, with that activation energy as E. The prefactor is assumed, and entropies and correlation are left out, so it may be off by a few powers of ten.", "at_100_C": {"easiest direction": {"r²SCAN": 7.9, "PBEsol": 7.2, "RPBE": 8.2, "spread": 1.0}, "perfect crystal": {"r²SCAN": 10.6, "PBEsol": 10.7, "RPBE": 10.7, "spread": 0.1}}, "at_400_C": {"easiest direction": {"r²SCAN": 10.4, "PBEsol": 10.0, "RPBE": 10.5, "spread": 0.5}, "perfect crystal": {"r²SCAN": 11.9, "PBEsol": 11.9, "RPBE": 11.9, "spread": 0.0}}}}, "structures": {"of": "H as an interstitial, at the boundary, relaxed in r²SCAN", "cell_A": [[9.9636, 0.0, 0.0], [0.0, 9.9636, 0.0], [-1.9842, 1.9842, 26.1971]], "boundary_at_z_A": 13.1, "symbols": "Mo Mo Mo Mo Mo Mo Mo Mo Mo Mo Mo Mo Mo Mo Mo Mo Mo Mo Mo Mo Mo Mo Mo Mo Mo Mo Mo Mo Mo Mo Mo Mo Mo Mo Mo Mo Mo Mo Mo Mo Mo Mo Mo Mo Mo Mo Mo Mo Mo Mo Mo Mo Mo Mo Mo Mo Mo Mo Mo Mo Mo Mo Mo Mo Mo Mo Mo Mo Mo Mo Mo Mo Mo Mo Mo Mo Mo Mo Mo Mo Mo Mo Mo Mo Mo Mo Mo Mo Mo Mo Mo Mo Mo Mo Mo Mo Mo Mo Mo Mo Mo Mo Mo Mo Mo Mo Mo Mo Mo Mo Mo Mo Mo Mo Mo Mo Mo Mo Mo Mo Mo Mo Mo Mo Mo Mo Mo Mo Mo Mo Mo Mo Mo Mo Mo Mo Mo Mo Mo Mo Mo Mo Mo Mo Mo Mo Mo Mo Mo Mo Mo Mo Mo Mo Mo Mo Mo Mo Mo Mo Mo Mo Mo Mo H", "lowest_form_A": [[8.54, 0.08, 0.0], [5.4, 1.92, 0.0], [1.43, -0.25, 0.39], [2.55, 2.24, 0.39], [3.64, 0.35, 1.73], [5.33, -3.34, 1.73], [6.58, -0.43, 1.92], [7.37, 2.43, 1.92], [4.48, 3.49, 1.95], [4.99, 2.98, 24.25], [3.92, 5.87, 24.27], [6.05, 0.1, 24.27], [3.14, -1.15, 24.47], [1.84, 2.14, 24.47], [3.74, 1.05, 25.81], [1.25, -0.07, 25.81], [13.52, 5.06, 0.0], [10.38, 6.9, 0.0], [6.41, 4.73, 0.39], [7.53, 7.23, 0.39], [8.62, 5.33, 1.73], [10.31, 1.65, 1.73], [11.56, 4.55, 1.92], [12.35, 7.41, 1.92], [9.46, 8.47, 1.95], [9.97, 7.96, 24.25], [8.91, 10.85, 24.27], [11.03, 5.08, 24.27], [8.13, 3.83, 24.47], [6.83, 7.12, 24.47], [8.72, 6.03, 25.81], [6.23, 4.91, 25.81], [1.5, -0.46, 3.4], [2.48, 2.45, 3.4], [4.48, -1.5, 3.41], [5.46, 1.5, 3.41], [8.49, 0.5, 3.42], [5.48, -3.48, 4.94], [3.49, 0.49, 4.94], [7.47, 2.49, 4.98], [6.48, -0.5, 4.99], [4.48, 3.49, 5.0], [1.49, -0.5, 6.54], [4.49, -1.5, 6.54], [2.49, 2.49, 6.55], [5.48, 1.49, 6.55], [8.47, 0.49, 6.56], [0.49, 1.5, 8.09], [3.48, 0.5, 8.1], [2.49, -2.49, 8.11], [6.47, -0.49, 8.15], [4.48, 3.48, 8.15], [1.47, -0.5, 9.66], [4.51, -1.5, 9.67], [5.48, 1.5, 9.67], [2.5, 2.53, 9.69], [8.45, 0.46, 9.71], [0.5, 1.5, 11.13], [2.6, -2.41, 11.16], [3.38, 0.41, 11.15], [4.66, 3.31, 11.38], [6.28, -0.34, 11.38], [2.43, 2.75, 12.68], [3.55, 5.22, 12.69], [1.24, 0.03, 13.24], [4.73, -2.03, 13.23], [6.73, 2.06, 13.48], [4.19, 0.92, 13.48], [6.11, -0.13, 14.83], [4.83, 3.12, 14.83], [1.93, 1.9, 15.03], [-0.95, 1.09, 15.02], [2.99, -1.0, 15.03], [6.94, 1.99, 16.5], [4.02, 0.99, 16.5], [2.99, 3.98, 16.51], [4.99, -1.98, 16.52], [1.0, -0.02, 16.53], [4.98, 2.99, 18.05], [5.99, -0.0, 18.05], [-0.99, 1.0, 18.09], [2.0, 1.98, 18.1], [2.99, -1.0, 18.09], [6.97, 1.99, 19.64], [2.99, 3.98, 19.65], [3.99, 0.99, 19.65], [4.99, -2.0, 19.66], [1.0, -0.01, 19.66], [4.99, 2.98, 21.2], [5.98, 0.0, 21.2], [3.99, 5.97, 21.21], [1.99, 1.99, 21.25], [3.0, -1.0, 21.25], [6.98, 2.01, 22.78], [3.0, 3.96, 22.79], [0.0, 2.98, 22.79], [3.95, 0.98, 22.8], [1.04, -0.0, 22.8], [6.48, 4.52, 3.4], [7.47, 7.44, 3.4], [9.46, 3.49, 3.41], [10.44, 6.48, 3.41], [13.47, 5.48, 3.42], [10.46, 1.5, 4.94], [8.47, 5.47, 4.94], [12.45, 7.47, 4.98], [11.46, 4.48, 4.99], [9.46, 8.47, 5.0], [6.47, 4.49, 6.54], [9.47, 3.49, 6.54], [7.47, 7.47, 6.55], [10.46, 6.48, 6.55], [13.45, 5.47, 6.56], [5.48, 6.48, 8.09], [8.46, 5.48, 8.1], [7.48, 2.49, 8.11], [11.46, 4.49, 8.15], [9.47, 8.46, 8.15], [6.46, 4.48, 9.67], [9.48, 3.48, 9.68], [10.46, 6.47, 9.68], [7.48, 7.51, 9.7], [13.44, 5.44, 9.7], [5.48, 6.46, 11.13], [7.57, 2.56, 11.17], [8.36, 5.41, 11.17], [9.66, 8.31, 11.38], [11.28, 4.65, 11.38], [7.44, 7.73, 12.68], [8.49, 10.21, 12.68], [6.38, 4.94, 13.11], [9.56, 3.03, 13.1], [11.76, 7.03, 13.48], [9.22, 5.91, 13.48], [11.12, 4.84, 14.82], [9.84, 8.1, 14.83], [6.94, 6.88, 15.02], [4.06, 6.06, 15.03], [7.98, 3.98, 15.03], [11.93, 6.97, 16.5], [9.01, 5.98, 16.5], [7.98, 8.96, 16.5], [9.96, 3.0, 16.51], [5.99, 4.96, 16.52], [9.96, 7.97, 18.05], [10.97, 4.98, 18.05], [3.99, 5.98, 18.09], [6.98, 6.97, 18.09], [7.98, 3.98, 18.1], [11.96, 6.97, 19.64], [7.98, 8.96, 19.64], [8.97, 5.97, 19.65], [9.97, 2.99, 19.65], [5.99, 4.97, 19.66], [9.97, 7.97, 21.2], [10.96, 4.98, 21.2], [8.97, 10.95, 21.21], [6.97, 6.97, 21.25], [7.99, 3.98, 21.25], [11.96, 6.99, 22.78], [7.98, 8.94, 22.78], [4.99, 7.96, 22.79], [8.93, 5.97, 22.8], [6.02, 4.98, 22.8], [3.1, -0.8, 12.91]], "top_of_the_easiest_route_A": [[8.54, 0.08, 0.0], [5.4, 1.92, 0.0], [1.43, -0.25, 0.39], [2.55, 2.24, 0.39], [3.64, 0.35, 1.73], [5.33, -3.34, 1.73], [6.58, -0.43, 1.92], [7.37, 2.43, 1.92], [4.48, 3.49, 1.95], [4.99, 2.98, 24.25], [3.92, 5.87, 24.27], [6.05, 0.1, 24.27], [3.14, -1.15, 24.47], [1.84, 2.14, 24.47], [3.74, 1.05, 25.81], [1.25, -0.07, 25.81], [13.52, 5.06, 0.0], [10.38, 6.9, 0.0], [6.41, 4.73, 0.39], [7.53, 7.23, 0.39], [8.62, 5.33, 1.73], [10.31, 1.65, 1.73], [11.56, 4.55, 1.92], [12.35, 7.41, 1.92], [9.46, 8.47, 1.95], [9.97, 7.96, 24.25], [8.91, 10.85, 24.27], [11.03, 5.08, 24.27], [8.13, 3.83, 24.47], [6.83, 7.12, 24.47], [8.72, 6.03, 25.81], [6.23, 4.91, 25.81], [1.5, -0.46, 3.39], [2.48, 2.45, 3.4], [4.48, -1.5, 3.41], [5.46, 1.5, 3.41], [8.49, 0.49, 3.42], [5.48, -3.48, 4.94], [3.49, 0.48, 4.94], [7.47, 2.49, 4.99], [6.48, -0.5, 4.99], [4.49, 3.48, 5.0], [1.49, -0.5, 6.53], [4.49, -1.5, 6.54], [2.49, 2.48, 6.55], [5.48, 1.49, 6.55], [8.47, 0.49, 6.55], [0.5, 1.49, 8.09], [3.48, 0.49, 8.1], [2.5, -2.5, 8.1], [6.47, -0.5, 8.15], [4.49, 3.47, 8.15], [1.48, -0.5, 9.67], [4.5, -1.51, 9.68], [5.48, 1.48, 9.69], [2.5, 2.52, 9.69], [8.47, 0.45, 9.7], [0.5, 1.48, 11.15], [2.57, -2.45, 11.16], [3.38, 0.43, 11.17], [4.62, 3.34, 11.37], [6.35, -0.37, 11.37], [2.42, 2.74, 12.7], [3.56, 5.24, 12.72], [1.43, -0.09, 13.1], [4.41, -1.82, 12.99], [6.73, 2.04, 13.49], [4.21, 0.98, 13.49], [6.1, -0.11, 14.89], [4.84, 3.16, 14.82], [1.93, 1.89, 15.03], [-0.93, 1.1, 15.02], [2.98, -0.99, 15.06], [6.94, 2.0, 16.51], [4.03, 1.01, 16.51], [3.0, 3.99, 16.52], [4.98, -1.97, 16.52], [1.0, -0.02, 16.52], [4.98, 3.0, 18.05], [5.99, 0.0, 18.06], [-0.99, 1.0, 18.09], [2.0, 1.99, 18.1], [2.99, -1.0, 18.11], [6.98, 2.0, 19.64], [2.99, 3.98, 19.65], [3.99, 1.0, 19.65], [4.98, -1.99, 19.65], [1.0, -0.0, 19.66], [4.99, 2.99, 21.2], [5.98, 0.0, 21.21], [3.99, 5.97, 21.21], [1.99, 1.99, 21.25], [3.0, -1.0, 21.26], [6.98, 2.01, 22.78], [3.0, 3.96, 22.78], [0.0, 2.98, 22.79], [3.95, 0.99, 22.8], [1.04, 0.0, 22.8], [6.48, 4.52, 3.39], [7.46, 7.43, 3.4], [9.46, 3.48, 3.41], [10.44, 6.48, 3.41], [13.47, 5.48, 3.42], [10.46, 1.5, 4.94], [8.47, 5.47, 4.94], [12.45, 7.47, 4.98], [11.46, 4.48, 4.99], [9.47, 8.46, 5.0], [6.47, 4.48, 6.54], [9.47, 3.48, 6.54], [7.47, 7.46, 6.54], [10.46, 6.47, 6.54], [13.45, 5.47, 6.55], [5.48, 6.47, 8.1], [8.46, 5.47, 8.1], [7.47, 2.48, 8.11], [11.46, 4.48, 8.14], [9.47, 8.45, 8.14], [6.46, 4.48, 9.68], [9.49, 3.47, 9.68], [10.46, 6.47, 9.67], [7.47, 7.49, 9.68], [13.45, 5.43, 9.7], [5.48, 6.46, 11.17], [7.57, 2.54, 11.17], [8.39, 5.39, 11.16], [9.63, 8.31, 11.36], [11.31, 4.63, 11.36], [7.49, 7.62, 12.65], [8.55, 10.21, 12.71], [6.46, 4.82, 13.06], [9.53, 3.06, 13.09], [11.7, 7.03, 13.5], [9.25, 5.89, 13.5], [11.14, 4.8, 14.82], [9.8, 8.14, 14.82], [6.92, 6.88, 15.01], [4.07, 6.1, 15.02], [7.98, 3.98, 15.05], [11.92, 6.97, 16.49], [9.0, 5.99, 16.49], [7.97, 8.97, 16.52], [9.97, 3.01, 16.52], [5.99, 4.97, 16.51], [9.95, 7.97, 18.04], [10.97, 4.98, 18.05], [3.99, 5.98, 18.09], [6.98, 6.97, 18.09], [7.98, 3.99, 18.1], [11.95, 6.98, 19.64], [7.97, 8.96, 19.65], [8.97, 5.98, 19.65], [9.97, 2.99, 19.66], [5.98, 4.98, 19.66], [9.97, 7.97, 21.2], [10.96, 4.99, 21.2], [8.97, 10.95, 21.21], [6.97, 6.97, 21.25], [7.98, 3.98, 21.26], [11.96, 6.99, 22.78], [7.98, 8.94, 22.79], [4.99, 7.97, 22.79], [8.93, 5.97, 22.8], [6.02, 4.98, 22.8], [6.16, -1.33, 13.48]]}, "run_times": ["search for forms and paths on the learned potential PET-OMAD, 7 runs (164 to 165 atoms): 1 to 267 s each on 8 vCPUs (AMD EPYC, AMD EPYC 9755, Intel Xeon).", "search for forms and paths on the learned potential PET-OMAD, 2 runs (164 to 165 atoms): 19 to 1,050 s each on 16 vCPUs (AMD EPYC, AMD EPYC 9755).", "r²SCAN relaxations of forms, paths and saddles in the DFT code, 26 runs (164 to 165 atoms): 114 to 2,083 s each on 16 vCPUs (AMD EPYC, AMD EPYC 9755, Intel Xeon, Intel Xeon 6975P-C).", "force constants on the learned potential PET-OMAD, from which DFT's optimiser starts (164 atoms): 40 s on 8 vCPUs (AMD EPYC 9755).", "r²SCAN relaxations of forms, paths and saddles in the DFT code (164 atoms): 20 s on one H100.", "r²SCAN single point, with a search for lower electronic states, in the DFT code, 16 runs (164 to 165 atoms): 49 to 56 s each on one H100.", "PBEsol stresses of the perfect crystal, for its lattice, in the DFT code (1 atoms): 5 s on 16 vCPUs (AMD EPYC).", "PBEsol single point, with a search for lower electronic states, in the DFT code, 8 runs (164 to 165 atoms): 28 to 47 s each on one H100.", "RPBE stresses of the perfect crystal, for its lattice, in the DFT code (1 atoms): 4 s on 16 vCPUs (AMD EPYC).", "RPBE single point, with a search for lower electronic states, in the DFT code, 8 runs (164 to 165 atoms): 31 to 37 s each on one H100.", "search for forms and paths on the learned potential PET-MAD, 7 runs (128 to 129 atoms): 3 to 280 s each on 8 vCPUs (AMD EPYC, Intel Xeon).", "r²SCAN relaxations of forms, paths and saddles in the DFT code, 5 runs (128 to 129 atoms): 92 to 559 s each on 8 vCPUs (AMD EPYC).", "r²SCAN single point, with a search for lower electronic states, in the DFT code, 2 runs (128 atoms): 387 to 476 s each on 16 vCPUs (AMD EPYC).", "PBEsol single point, with a search for lower electronic states, in the DFT code, 3 runs (128 to 129 atoms): 30 to 31 s each on one H200.", "RPBE single point, with a search for lower electronic states, in the DFT code, 3 runs (128 to 129 atoms): 20 to 23 s each on one H200.", "r²SCAN single point, with a search for lower electronic states, in the DFT code, 2 runs (129 atoms): 32 to 33 s each on one H200.", "PBEsol single point, with a search for lower electronic states, in the DFT code (128 atoms): 217 s on 16 vCPUs (AMD EPYC).", "RPBE single point, with a search for lower electronic states, in the DFT code (128 atoms): 160 s on 16 vCPUs (AMD EPYC)."]}